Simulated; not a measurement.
{"material": "Pm-3m Ni₃Ge(111) on P6₃/mmc BN(0001)", "family": "metals on semiconductors and insulators", "design": {"substrate": "BN", "film": "Ni3Ge", "fit": 1}, "method": "One abrupt interface between two stoichiometric slabs in vacuum, at 0 K, with the film strained to the substrate. Indices are on the axes of each space group's standard setting. Each crystal was relaxed beforehand in r²SCAN+rVV10 in VASP. The learned potential PET-MAD ranked its faces and endings, and with D3 chose the arrangement, and but for magnetic metals and some other magnets set the film's thinning and inner displacements and each slab's far face, which DFT holds as they are. r²SCAN+rVV10 in our DFT code (PAW, 480 eV, dipole correction) relaxed up to 6 Å on each side of the interface, and the same atoms of each slab alone, for up to three pairs of endings. The values are those of the pair with the highest work of separation less the cost of its two cuts, which is the potential's less what the bare slabs gain in DFT. Band edges are those of the unstrained bulk crystals in HSE06, plus any spin–orbit shift from r²SCAN in VASP, lined up by the atoms' potentials in each slab's middle, and followed to the interface along any field there.", "check_against_measurements": {"summary": "The barriers were compared with published measurements on 249 pairs, whatever face was measured and with a pair's two barriers related by its measured gap, and were 0.45 eV off for electrons and 0.53 for holes (root mean square), with the largest misses on wide gaps. Their differences between two substrates under one metal beat predicting none, though for electrons only narrowly without the gaps of over 5 eV, but those between two metals on one substrate didn't: they were 0.44 eV off against 0.38, though 70% of those measured at 0.2 eV or more had the right sign. The works were compared with those of 62 pairs, mostly from liquid drops on ceramics or glass and then raised by 28% (the median by which the solid metals' calculated surface energies exceed their liquids' measured surface tensions), and were 0.76 J/m² too high on average, most of all on nitrides, SiC and diamond, and their differences were worse than predicting none (1.04 against 0.54 J/m²). The dipole is unchecked. Where two metals' barriers were calculated to differ by 0.65 eV or more, the measured difference was typically a third of that, so a ranking of metals is the calculation's, and may not hold in real contacts. The 25 electron barriers that were calculated at 0.6 eV or less, with 1.5 eV or more for holes, were 0.5 eV too low on average. About a fifth of the library was added after this comparison: most of its magnets, ordered alloys and semimetals, every crystal of over 24 atoms, and those with Pr, Nd or a noble gas. Eleven electron barriers with those metals, seven of them Cr's, were then 0.77 eV off, or 0.43 without Cr on BN, which was 2.2 eV too low. Three more were stopped unfinished.", "properties": {"electron barrier": {"bar": "missed, with an error in a change of substrate of 0.63 eV, against a bar of 0.40 and 1.31 for predicting no change", "least_change_taken_as_resolved": "0.65 eV"}, "hole barrier": {"bar": "missed, with an error in a change of substrate of 0.80 eV, against a bar of 0.40 and 1.71 for predicting no change", "least_change_taken_as_resolved": "0.8 eV"}}, "failed": {"a barrier's change between two metals on one substrate": "an error of 0.44 eV, against a bar of 0.40 and 0.38 for predicting no change", "work of separation": "an error in a change of 1.04 J/m², against a bar of 0.45 and 0.54 for predicting no change"}}, "known_limit": "Against measurements of liquid metals on crystals with a gap, this method's works of separation did worse than predicting no change. They are those of ideal, clean faces, and can be many times the measured ones, above all on diamond, SiC and nitrides.", "warnings": ["Nothing tests whether the two crystals would react, or whether this interface could be grown. Other faces, endings or oxygen contents can give very different values."], "substrate": {"formula": "BN", "space_group": "P6_3/mmc", "lattice_lengths_A": [2.502, 2.502, 6.471], "face": "(0001)", "cells_in_the_ending": 1, "outer_planes_before_relaxing": "BN, BN at 3.2 Å", "hse06_gap_eV": 5.52, "r2scan_rvv10_gap_without_spin_orbit_coupling_eV": 4.72, "spin_orbit_coupling_included": false, "bare_ionisation_energy_eV": 6.59, "bare_electron_affinity_eV": 1.07}, "film": {"formula": "Ni3Ge", "space_group": "Pm-3m", "lattice_lengths_A": [3.523, 3.523, 3.523], "face": "(111)", "cells_in_the_ending": 1, "outer_planes_before_relaxing": "Ni₃Ge, Ni₃Ge at 2.0 Å", "note": "The lattice lengths are the unstrained crystal's, and the bare levels the strained film's.", "bare_work_function_eV": 5.04}, "fit": "1 cell of Ni₃Ge(111) on 4 of BN(0001), with [01-1] along [11-20], in 21.7 Å² and 72 atoms; the film is strained by +0.4% and +0.4% in the plane and −0.2% along its normal", "values": {"electron_barrier_eV": 2.92, "hole_barrier_eV": 2.59, "work_of_separation_J_per_m2": 0.51, "shortest_distance_across_A": 3.18, "interface_dipole_eV": 1.04}, "standard_errors": {}, "definitions": {"electron_barrier_eV": "The substrate's conduction edge less the Fermi level.", "hole_barrier_eV": "The Fermi level less the substrate's valence edge.", "work_of_separation_J_per_m2": "The energy to part the interface into two relaxed slabs, with the film still strained.", "shortest_distance_across_A": "The shortest distance between an atom of the substrate and one of the film.", "interface_dipole_eV": "How far joining raises the film's levels against the substrate's, from where a common vacuum level puts them."}, "search": ["the learned potential PET-MAD, with D3's dispersion, relaxed 32 placings, and has a work of separation of 0.54 J/m² for this one", "BN ends, before relaxing and in one cell of its face, in BN, BN at 3.2 Å", "Ni₃Ge ends, before relaxing and in one cell of its face, in Ni₃Ge, Ni₃Ge at 2.0 Å"], "other_endings": [], "bonding": "shortest distance across 3.18 Å (Ge–N, the film's atom first); contacts within 1.17 times their covalent radii and 0.7 Å of both atoms' shortest: none", "structure": {"cell_A": [[5.005, 0.0, 0.0], [-2.502, 4.334, 0.0], [0.0, 0.0, 43.2]], "symbols": "B N B N B N B N B N B N B N B N B N B N B N B N B N B N B N B N B N B N B N B N B N B N B N B N Ni Ni Ni Ge Ni Ni Ni Ge Ni Ni Ni Ge Ni Ni Ni Ge Ni Ni Ni Ge Ni Ni Ni Ge", "substrate_atoms": 48, "positions_from_the_learned_potential_A": [[0.02, 1.44, 7.05], [1.27, 0.72, 7.05], [1.24, 0.71, 10.37], [-0.01, 1.44, 10.37], [0.0, 1.44, 13.74], [1.25, 0.72, 13.74], [1.25, 0.72, 16.98], [0.0, 1.44, 16.98], [-0.0, 1.45, 20.32], [1.25, 0.73, 20.32], [1.22, 0.74, 23.93], [-0.03, 1.46, 23.72], [-1.23, 3.61, 7.05], [0.02, 2.89, 7.05], [-0.01, 2.88, 10.37], [-1.26, 3.6, 10.37], [-1.25, 3.61, 13.74], [0.0, 2.89, 13.74], [0.0, 2.89, 16.98], [-1.25, 3.61, 16.98], [-1.26, 3.62, 20.32], [-0.0, 2.9, 20.32], [-0.02, 2.91, 23.67], [-1.28, 3.62, 23.72], [2.52, 1.44, 7.05], [3.77, 0.72, 7.05], [3.74, 0.71, 10.37], [2.49, 1.44, 10.37], [2.5, 1.44, 13.74], [3.75, 0.72, 13.74], [3.75, 0.72, 16.98], [2.5, 1.44, 16.98], [2.5, 1.45, 20.33], [3.75, 0.73, 20.32], [3.73, 0.73, 23.67], [2.48, 1.46, 23.72], [1.27, 3.61, 7.05], [2.52, 2.89, 7.05], [2.49, 2.88, 10.37], [1.24, 3.6, 10.37], [1.25, 3.61, 13.74], [2.5, 2.89, 13.74], [2.5, 2.89, 16.98], [1.25, 3.61, 16.98], [1.25, 3.62, 20.33], [2.5, 2.9, 20.32], [2.47, 2.91, 23.67], [1.22, 3.63, 23.5], [1.22, 2.19, 36.04], [4.98, 0.03, 36.04], [2.47, 0.03, 36.04], [3.72, 2.19, 36.15], [3.72, 0.75, 34.06], [-0.04, 2.91, 34.06], [2.48, 2.91, 34.06], [1.22, 0.75, 34.07], [-1.28, 3.63, 32.05], [2.48, 1.47, 32.05], [-0.03, 1.47, 32.05], [1.22, 3.64, 32.04], [1.22, 2.19, 30.02], [4.98, 0.02, 30.02], [2.47, 0.02, 30.02], [3.73, 2.19, 30.07], [3.73, 0.78, 28.02], [-0.05, 2.9, 28.02], [2.5, 2.9, 28.02], [1.23, 0.75, 27.95], [-1.27, 3.63, 25.9], [2.48, 1.47, 25.9], [-0.03, 1.47, 25.9], [1.23, 3.64, 26.21]], "relaxed_positions_A": [[0.02, 1.44, 7.05], [1.27, 0.72, 7.05], [1.24, 0.71, 10.37], [-0.01, 1.44, 10.37], [0.0, 1.44, 13.74], [1.25, 0.72, 13.74], [1.25, 0.72, 16.98], [0.0, 1.44, 16.98], [-0.0, 1.45, 20.23], [1.25, 0.73, 20.23], [1.24, 0.73, 23.48], [-0.01, 1.45, 23.47], [-1.23, 3.61, 7.05], [0.02, 2.89, 7.05], [-0.01, 2.88, 10.37], [-1.26, 3.6, 10.37], [-1.25, 3.61, 13.74], [0.0, 2.89, 13.74], [0.0, 2.89, 16.98], [-1.25, 3.61, 16.98], [-1.26, 3.62, 20.23], [-0.01, 2.89, 20.23], [-0.01, 2.89, 23.47], [-1.26, 3.62, 23.47], [2.52, 1.44, 7.05], [3.77, 0.72, 7.05], [3.74, 0.71, 10.37], [2.49, 1.44, 10.37], [2.5, 1.44, 13.74], [3.75, 0.72, 13.74], [3.75, 0.72, 16.98], [2.5, 1.44, 16.98], [2.5, 1.45, 20.23], [3.75, 0.72, 20.23], [3.75, 0.73, 23.47], [2.5, 1.45, 23.47], [1.27, 3.61, 7.05], [2.52, 2.89, 7.05], [2.49, 2.88, 10.37], [1.24, 3.6, 10.37], [1.25, 3.61, 13.74], [2.5, 2.89, 13.74], [2.5, 2.89, 16.98], [1.25, 3.61, 16.98], [1.25, 3.61, 20.23], [2.5, 2.89, 20.23], [2.5, 2.89, 23.47], [1.24, 3.62, 23.45], [1.24, 2.18, 36.72], [5.0, 0.01, 36.72], [2.48, 0.02, 36.72], [3.74, 2.18, 36.83], [3.73, 0.74, 34.74], [-0.02, 2.89, 34.74], [2.49, 2.9, 34.74], [1.24, 0.74, 34.75], [-1.26, 3.62, 32.73], [2.49, 1.46, 32.73], [-0.01, 1.45, 32.73], [1.24, 3.62, 32.72], [1.24, 2.17, 30.7], [5.0, 0.01, 30.7], [2.49, 0.01, 30.7], [3.74, 2.18, 30.71], [3.75, 0.73, 28.68], [-0.01, 2.89, 28.68], [2.5, 2.9, 28.68], [1.24, 0.73, 28.67], [-1.25, 3.61, 26.68], [2.5, 1.45, 26.69], [0.0, 1.45, 26.68], [1.25, 3.62, 26.63]], "largest_force_eV_per_A": 0.073}, "run_times": ["structure search with the learned potential PET-MAD and D3 (72 atoms): 146 s on 16 vCPUs (Intel Xeon).", "r²SCAN+rVV10 potentials and edges of a bulk crystal in our DFT code (4 atoms): 3 s on 16 vCPUs (AMD EPYC).", "HSE06 band edges of a bulk crystal in our DFT code (4 atoms): 4 s on 16 vCPUs (AMD EPYC).", "r²SCAN+rVV10 relaxation of a slab in our DFT code, 3 runs (24 to 72 atoms): 33 to 209 s each on 16 vCPUs (AMD EPYC, Intel Xeon).", "r²SCAN+rVV10 single point of a slab in our DFT code, 3 runs (24 to 72 atoms): 27 to 92 s each on 16 vCPUs (AMD EPYC, Intel Xeon)."]}